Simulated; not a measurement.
{"formula": "Sr2Cu6Sb5", "space_group": "I4/mmm", "property": "orbital make-up of the electronic states", "method": {"name": "r²SCAN, with Löwdin's projections of the states", "program": "our DFT code", "known_error": "In our tests on 61 crystals, our DFT code and VASP agreed within 0.05 eV on a centre and 1 point on a share nine times in ten, but another choice of orbitals often changes a share by 10 to 60% of itself, and typically moves a centre by 0.1 eV, or by 0.3 for an early metal's d and 0.7 for a metal's p."}, "notes": ["Our DFT code projects the states on free atoms' orbitals, made orthogonal by Löwdin's method, and our own script averages over energy, so counts and shares are approximate.", "A shell's centre is the mean energy of the middle 80% of its filled states, over all its element's atoms, and its marks are the means around their 10% and 90% points. Its count includes its share of the bonds, so a formally empty shell has one too.", "Energies are from the Fermi level, and states are counted down to −12 eV, or −17 for Sb 5s and Sb 5p. A shell may have gaps between its marks, so its centre is a mean and needn't be a level. Weight in a distant band can pull a mark far out, and the centre too.", "Densities of states are of both spins, and are converged to about 5%, except beside narrow peaks and in dips. Those at the Fermi level are averaged over about 0.1 eV, so beside a steep edge they take in its tail.", "The rest of the states lies in shells that aren't named, such as most elements' outer s, or in no orbital, as between the atoms. Most metals' empty p shells aren't projected on, so their neighbours' counts and shares take in part of that weight.", "The empty d shell of Sr is projected on for the shares, and not for the counts.", "The d shell of Sr is wide enough to take in part of the neighbours' states, so its weight at the Fermi level can be too high.", "These states are calculated without spin–orbit coupling, which would split Sb 5p."], "values": {"filled_shells": {"Cu 3d": {"electrons_per_atom": 9.8, "centre_eV": -3.3, "lower_mark_eV": -4.3, "upper_mark_eV": -2.3}, "Sb 5s": {"electrons_per_atom": 1.7, "centre_eV": -10.18, "lower_mark_eV": -11.5, "upper_mark_eV": -4.8}, "Sb 5p": {"electrons_per_atom": 4.2, "centre_eV": -3.63, "lower_mark_eV": -5.9, "upper_mark_eV": -0.9}}, "states_at_the_fermi_level_per_eV_per_atom": 0.23, "mean_states_per_eV_per_atom_in_ranges_from_the_fermi_level": {"−1.5 to 0 eV": 0.34, "−0.3 to 0 eV": 0.24, "0 to 0.3 eV": 0.21, "0 to 1.5 eV": 0.29}, "shares_at_the_fermi_level_percent": {"Sb 5p": 53, "Cu 3d": 19, "Sr 4d": 12, "Sb 5s": 4, "the rest": 12}, "states_at_the_fermi_level_per_eV_per_atom_of_its_element": {"Sr 4d": 0.18, "Cu 3d": 0.095, "Sb 5s": 0.025, "Sb 5p": 0.32}}, "structure": {"cell": {"a": 4.529, "c": 27.531}, "sites": [["Sr", "4e", 0, 0, 0.1455], ["Cu", "4d", 0, 0.5, 0.25], ["Cu", "8g", 0, 0.5, 0.0492], ["Sb", "2a", 0, 0, 0], ["Sb", "4e", 0, 0, 0.2982], ["Sb", "4e", 0, 0, 0.4036]], "relaxed_in": "r²SCAN", "starting_structure": "a guess, made by putting other elements into another crystal's structure, and relaxing or resizing it with learned potentials"}, "ground_state": {"method": "r²SCAN", "program": "our DFT code", "energy_above_hull_meV_per_atom": 62, "magnetic_order": "none"}, "notes_on_the_results": {"notes": ["Within 1.5 eV of the Fermi level the density of states, per eV and atom and averaged over about 0.1 eV, is highest (0.52) at the lower end of that range. Within 1.5 eV of the Fermi level it is lowest (0.19) at +0.25 eV."]}, "run_times": {"this_property": ["Our DFT code, r²SCAN single point with density of states, 2 runs (13 atoms, 8×8×8 k-mesh, 15×15×15 k-mesh for the density of states): 90 to 93 s each on 16 vCPUs (Intel Xeon).", "Of these, the runs added for the analysis of the shells (methods run: r²SCAN) used 24 vCPU-minutes.", "Of these, the runs added for the analysis of the Fermi level (methods run: r²SCAN) used 25 vCPU-minutes.", "A calculation may also rest on runs that weren't added for it."]}}